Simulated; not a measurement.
{"material": "P6₃/mmc Ru(10-11) on P2₁ AsS₂(100)", "family": "metals on semiconductors and insulators", "design": {"substrate": "AsS2", "film": "Ru", "fit": 1}, "method": "One abrupt interface between two stoichiometric slabs in vacuum, at 0 K, with the film strained to the substrate. Indices are on the axes of each space group's standard setting. Each crystal was relaxed beforehand in r²SCAN+rVV10 in VASP. The learned potential PET-MAD ranked its faces and endings, and with D3 chose the arrangement, and but for magnetic metals and some other magnets set the film's thinning and inner displacements and each slab's far face, which DFT holds as they are. r²SCAN+rVV10 in our DFT code (PAW, 480 eV, dipole correction) relaxed up to 6 Å on each side of the interface, and the same atoms of each slab alone, for up to three pairs of endings. The values are those of the pair with the highest work of separation less the cost of its two cuts, which is the potential's less what the bare slabs gain in DFT. Band edges are those of the unstrained bulk crystals in HSE06, plus any spin–orbit shift from r²SCAN in VASP, lined up by the atoms' potentials in each slab's middle, and followed to the interface along any field there.", "check_against_measurements": {"summary": "The barriers were compared with published measurements on 249 pairs, whatever face was measured and with a pair's two barriers related by its measured gap, and were 0.45 eV off for electrons and 0.53 for holes (root mean square), with the largest misses on wide gaps. Their differences between two substrates under one metal beat predicting none, though for electrons only narrowly without the gaps of over 5 eV, but those between two metals on one substrate didn't: they were 0.44 eV off against 0.38, though 70% of those measured at 0.2 eV or more had the right sign. The works were compared with those of 62 pairs, mostly from liquid drops on ceramics or glass and then raised by 28% (the median by which the solid metals' calculated surface energies exceed their liquids' measured surface tensions), and were 0.76 J/m² too high on average, most of all on nitrides, SiC and diamond, and their differences were worse than predicting none (1.04 against 0.54 J/m²). The dipole is unchecked. Where two metals' barriers were calculated to differ by 0.65 eV or more, the measured difference was typically a third of that, so a ranking of metals is the calculation's, and may not hold in real contacts. The 25 electron barriers that were calculated at 0.6 eV or less, with 1.5 eV or more for holes, were 0.5 eV too low on average. About a fifth of the library was added after this comparison: most of its magnets, ordered alloys and semimetals, every crystal of over 24 atoms, and those with Pr, Nd or a noble gas. Eleven electron barriers with those metals, seven of them Cr's, were then 0.77 eV off, or 0.43 without Cr on BN, which was 2.2 eV too low. Three more were stopped unfinished.", "properties": {"electron barrier": {"bar": "missed, with an error in a change of substrate of 0.63 eV, against a bar of 0.40 and 1.31 for predicting no change", "least_change_taken_as_resolved": "0.65 eV"}, "hole barrier": {"bar": "missed, with an error in a change of substrate of 0.80 eV, against a bar of 0.40 and 1.71 for predicting no change", "least_change_taken_as_resolved": "0.8 eV"}}, "failed": {"a barrier's change between two metals on one substrate": "an error of 0.44 eV, against a bar of 0.40 and 0.38 for predicting no change", "work of separation": "an error in a change of 1.04 J/m², against a bar of 0.45 and 0.54 for predicting no change"}}, "known_limit": "Against measurements of liquid metals on crystals with a gap, this method's works of separation did worse than predicting no change. They are those of ideal, clean faces, and can be many times the measured ones, above all on diamond, SiC and nitrides.", "warnings": ["Nothing tests how far the two crystals would react in time, or whether this interface could be grown. Other faces, endings or oxygen contents can give very different values."], "caution": "Some of these results are doubtful; see the notes after them.", "substrate": {"formula": "AsS2", "space_group": "P2_1", "lattice_lengths_A": [7.142, 9.996, 7.942], "face": "(100)", "cells_in_the_ending": 1, "outer_planes_before_relaxing": "As, S₂ at 1.5 Å, S₂ at 1.9 Å, AsS₂ at 2.3 Å", "on_the_relaxed_bare_face": "each element's outermost atom lies at a depth of 0.0 Å for As and 0.8 Å for S", "hse06_gap_eV": 2.05, "r2scan_rvv10_gap_without_spin_orbit_coupling_eV": 1.44, "spin_orbit_coupling_included": true, "bare_ionisation_energy_eV": 5.92, "bare_electron_affinity_eV": 3.87}, "film": {"formula": "Ru", "space_group": "P6_3/mmc", "lattice_lengths_A": [2.699, 2.699, 4.267], "face": "(10-11)", "cells_in_the_ending": 1, "outer_planes_before_relaxing": "Ru, Ru at 0.3 Å, Ru at 2.1 Å, Ru at 2.4 Å", "note": "The lattice lengths are the unstrained crystal's, and the bare levels the strained film's.", "bare_work_function_eV": 5.05}, "fit": "6 cells of Ru(10-11) on 1 of AsS₂(100), with [1-210] along [001], in 79.4 Å² and 168 atoms; the film is strained by +2.7% and −1.9% in the plane and −0.2% along its normal", "values": {"electron_barrier_eV": 0.84, "hole_barrier_eV": 1.21, "work_of_separation_J_per_m2": 3.42, "shortest_distance_across_A": 2.26, "interface_dipole_eV": 0.34}, "standard_errors": {}, "definitions": {"electron_barrier_eV": "The substrate's conduction edge less the Fermi level.", "hole_barrier_eV": "The Fermi level less the substrate's valence edge.", "work_of_separation_J_per_m2": "The energy to part the interface into two relaxed slabs, with the film still strained.", "shortest_distance_across_A": "The shortest distance between an atom of the substrate and one of the film.", "interface_dipole_eV": "How far joining raises the film's levels against the substrate's, from where a common vacuum level puts them."}, "search": ["the learned potential PET-MAD, with D3's dispersion, relaxed 32 placings, and has a work of separation of 3.36 J/m² for this one", "AsS₂ ends, before relaxing and in one cell of its face, in As, S₂ at 1.5 Å, S₂ at 1.9 Å, AsS₂ at 2.3 Å", "Ru ends, before relaxing and in one cell of its face, in Ru, Ru at 0.3 Å, Ru at 2.1 Å, Ru at 2.4 Å"], "other_endings": [], "bonding": "shortest distance across 2.26 Å (Ru–S, the film's atom first); contacts within 1.17 times their covalent radii and 0.7 Å of both atoms' shortest: Ru–S 22.7 per nm² at 2.26–2.47 Å, Ru–As 8.8 per nm² at 2.34–2.93 Å", "structure": {"cell_A": [[7.942, 0.0, 0.0], [0.0, 9.996, 0.0], [0.0, 0.0, 53.76]], "symbols": "As S S S S S As S As S S As As S S As S As S S S S S As As S S S S S As S As S S As As S S As S As S S S S S As As S S S S S As S As S S As As S S As S As S S S S S As As S S S S S As S As S S As As S S As S As S S S S S As Ru Ru Ru Ru Ru Ru Ru Ru Ru Ru Ru Ru Ru Ru Ru Ru Ru Ru Ru Ru Ru Ru Ru Ru Ru Ru Ru Ru Ru Ru Ru Ru Ru Ru Ru Ru Ru Ru Ru Ru Ru Ru Ru Ru Ru Ru Ru Ru Ru Ru Ru Ru Ru Ru Ru Ru Ru Ru Ru Ru Ru Ru Ru Ru Ru Ru Ru Ru Ru Ru Ru Ru", "substrate_atoms": 96, "positions_from_the_learned_potential_A": [[3.02, 2.95, 7.26], [4.97, 2.15, 8.22], [1.28, 2.42, 8.68], [3.28, 5.03, 8.07], [6.81, 5.02, 8.41], [4.74, 0.19, 8.73], [6.96, 7.23, 8.9], [1.32, 0.41, 9.03], [4.92, 4.83, 9.71], [5.08, 7.08, 10.17], [0.79, 7.19, 10.36], [3.14, 0.03, 10.43], [0.93, 5.04, 10.97], [3.22, 2.14, 11.18], [6.78, 2.11, 11.19], [7.02, 9.88, 11.53], [2.78, 5.27, 12.33], [4.99, 2.12, 12.67], [7.2, 4.97, 12.6], [5.2, 9.89, 12.95], [0.87, 9.88, 12.96], [2.76, 7.08, 13.26], [7.15, 6.78, 13.5], [0.97, 2.05, 13.54], [1.08, 7.04, 14.87], [2.84, 1.79, 14.91], [7.23, 2.08, 15.15], [1.18, 4.88, 15.46], [4.8, 4.89, 15.46], [2.79, 9.94, 15.78], [5.02, 7.11, 15.8], [7.18, 0.23, 16.0], [2.98, 4.86, 16.89], [3.21, 7.08, 17.28], [6.79, 7.11, 17.29], [1.08, 9.95, 17.39], [6.91, 4.95, 17.88], [1.2, 2.11, 17.98], [4.78, 2.08, 17.99], [5.02, 9.86, 18.38], [0.81, 5.23, 19.27], [2.98, 2.12, 19.47], [5.21, 4.94, 19.49], [3.2, 9.89, 19.81], [6.82, 9.88, 19.81], [0.76, 7.08, 20.12], [5.16, 6.78, 20.36], [6.92, 2.05, 20.4], [7.02, 7.04, 21.73], [0.84, 1.79, 21.77], [5.23, 2.08, 22.0], [7.12, 4.88, 22.31], [2.8, 4.89, 22.32], [0.79, 9.94, 22.63], [3.02, 7.11, 22.66], [5.18, 0.23, 22.86], [0.98, 4.86, 23.75], [1.22, 7.08, 24.14], [4.79, 7.11, 24.15], [7.03, 9.95, 24.25], [4.91, 4.95, 24.74], [7.15, 2.11, 24.83], [2.78, 2.08, 24.84], [3.02, 9.86, 25.23], [6.76, 5.23, 26.12], [0.98, 2.12, 26.32], [3.21, 4.94, 26.35], [1.2, 9.89, 26.66], [4.82, 9.88, 26.67], [6.71, 7.08, 26.98], [3.16, 6.78, 27.21], [4.92, 2.05, 27.26], [5.02, 7.04, 28.58], [6.78, 1.79, 28.62], [3.23, 2.08, 28.86], [5.13, 4.88, 29.23], [0.75, 4.92, 29.26], [6.76, 9.92, 29.44], [1.03, 7.14, 29.55], [3.24, 0.22, 29.72], [6.95, 4.97, 30.75], [7.26, 7.16, 31.12], [2.76, 7.19, 31.06], [5.1, 9.98, 31.06], [3.46, 5.06, 31.33], [5.19, 2.09, 31.71], [0.91, 1.9, 31.45], [2.32, 0.25, 34.24], [4.93, 5.52, 32.79], [7.31, 2.59, 32.63], [2.02, 3.06, 34.81], [7.23, 0.67, 34.41], [4.95, 3.06, 34.87], [6.15, 7.86, 34.84], [0.64, 5.59, 34.46], [3.29, 7.82, 34.55], [4.74, 0.02, 46.5], [3.42, 2.29, 46.22], [4.74, 3.88, 44.56], [4.74, 1.18, 44.25], [3.42, 2.69, 42.5], [3.42, 9.99, 42.18], [4.74, 1.52, 40.48], [3.41, 3.83, 40.16], [3.42, 0.34, 38.4], [4.73, 2.66, 38.15], [3.44, 4.2, 36.37], [3.44, 1.57, 36.01], [6.06, 5.02, 46.5], [4.74, 7.29, 46.22], [6.06, 8.88, 44.56], [6.07, 6.18, 44.25], [4.74, 7.69, 42.5], [4.74, 5.0, 42.18], [6.06, 6.53, 40.48], [4.73, 8.84, 40.16], [4.74, 5.33, 38.46], [6.04, 7.67, 38.1], [4.73, 9.15, 36.33], [4.73, 6.5, 36.12], [2.09, 0.02, 46.5], [0.77, 2.29, 46.22], [2.09, 3.88, 44.56], [2.09, 1.18, 44.25], [0.77, 2.69, 42.5], [0.77, 9.99, 42.18], [2.1, 1.52, 40.47], [0.78, 3.83, 40.16], [0.77, 0.35, 38.42], [2.11, 2.64, 38.08], [0.74, 4.22, 36.37], [0.8, 1.44, 35.97], [3.42, 5.02, 46.5], [2.09, 7.29, 46.22], [3.42, 8.88, 44.56], [3.42, 6.18, 44.25], [2.09, 7.69, 42.5], [2.09, 5.0, 42.18], [3.41, 6.53, 40.48], [2.09, 8.84, 40.14], [2.09, 5.32, 38.43], [3.44, 7.64, 38.08], [2.1, 9.19, 36.43], [2.04, 6.48, 36.1], [7.39, 0.02, 46.5], [6.07, 2.29, 46.22], [7.39, 3.88, 44.56], [7.39, 1.18, 44.25], [6.07, 2.69, 42.5], [6.07, 9.99, 42.18], [7.39, 1.51, 40.48], [6.07, 3.82, 40.16], [6.07, 0.33, 38.43], [7.4, 2.65, 38.13], [6.06, 4.21, 36.53], [6.1, 1.53, 36.17], [0.77, 5.02, 46.5], [7.39, 7.29, 46.22], [0.77, 8.88, 44.56], [0.77, 6.18, 44.25], [7.39, 7.69, 42.5], [7.39, 5.0, 42.18], [0.78, 6.53, 40.49], [7.39, 8.83, 40.15], [7.39, 5.36, 38.51], [0.76, 7.63, 38.09], [7.38, 9.22, 36.36], [7.39, 6.47, 36.18]], "relaxed_positions_A": [[3.02, 2.95, 7.26], [4.97, 2.15, 8.22], [1.28, 2.42, 8.68], [3.28, 5.03, 8.07], [6.81, 5.02, 8.41], [4.74, 0.19, 8.73], [6.96, 7.23, 8.9], [1.32, 0.41, 9.03], [4.92, 4.83, 9.71], [5.08, 7.08, 10.17], [0.79, 7.19, 10.36], [3.14, 0.03, 10.43], [0.93, 5.04, 10.97], [3.22, 2.14, 11.18], [6.78, 2.11, 11.19], [7.02, 9.88, 11.53], [2.78, 5.27, 12.33], [4.99, 2.12, 12.67], [7.2, 4.97, 12.6], [5.2, 9.89, 12.95], [0.87, 9.88, 12.96], [2.76, 7.08, 13.26], [7.15, 6.78, 13.5], [0.97, 2.05, 13.54], [1.08, 7.04, 14.87], [2.84, 1.79, 14.91], [7.23, 2.08, 15.15], [1.18, 4.88, 15.46], [4.8, 4.89, 15.46], [2.79, 9.94, 15.78], [5.02, 7.11, 15.8], [7.18, 0.23, 16.0], [2.98, 4.86, 16.89], [3.21, 7.08, 17.28], [6.79, 7.11, 17.29], [1.08, 9.95, 17.39], [6.91, 4.95, 17.88], [1.2, 2.11, 17.98], [4.78, 2.08, 17.99], [5.02, 9.86, 18.38], [0.81, 5.23, 19.27], [2.98, 2.12, 19.47], [5.21, 4.94, 19.49], [3.2, 9.89, 19.81], [6.82, 9.88, 19.81], [0.76, 7.08, 20.12], [5.16, 6.78, 20.36], [6.92, 2.05, 20.4], [7.02, 7.04, 21.73], [0.84, 1.79, 21.77], [5.23, 2.08, 22.0], [7.12, 4.88, 22.31], [2.8, 4.89, 22.32], [0.79, 9.94, 22.63], [3.02, 7.11, 22.66], [5.18, 0.23, 22.86], [0.98, 4.86, 23.75], [1.22, 7.08, 24.14], [4.79, 7.11, 24.15], [7.03, 9.95, 24.25], [4.91, 4.95, 24.74], [7.15, 2.11, 24.83], [2.78, 2.08, 24.84], [3.02, 9.86, 25.23], [6.76, 5.23, 26.12], [0.98, 2.12, 26.32], [3.21, 4.94, 26.35], [1.2, 9.89, 26.66], [4.82, 9.88, 26.67], [6.71, 7.08, 26.98], [3.16, 6.78, 27.21], [4.92, 2.05, 27.26], [5.02, 7.04, 28.58], [6.78, 1.79, 28.62], [3.23, 2.08, 28.86], [5.14, 4.86, 29.19], [0.78, 4.9, 29.21], [6.77, 9.92, 29.45], [1.05, 7.14, 29.48], [3.23, 0.21, 29.71], [6.98, 4.99, 30.74], [7.28, 7.16, 31.07], [2.8, 7.17, 30.97], [5.1, 9.99, 31.06], [3.49, 5.02, 31.24], [5.18, 2.1, 31.71], [0.93, 2.01, 31.35], [3.28, 0.01, 34.3], [4.99, 5.5, 32.68], [7.33, 2.69, 32.53], [1.94, 2.96, 34.88], [7.39, 0.64, 34.5], [4.9, 3.12, 34.88], [6.09, 7.9, 34.86], [0.56, 5.57, 34.53], [3.18, 7.55, 34.46], [4.68, 0.05, 46.55], [3.36, 2.32, 46.27], [4.68, 3.91, 44.61], [4.68, 1.21, 44.31], [3.36, 2.73, 42.55], [3.36, 10.03, 42.23], [4.68, 1.55, 40.52], [3.36, 3.87, 40.22], [3.36, 0.35, 38.45], [4.67, 2.67, 38.17], [3.37, 4.22, 36.42], [3.38, 1.6, 36.12], [6.01, 5.05, 46.55], [4.68, 7.32, 46.27], [6.0, 8.91, 44.61], [6.01, 6.21, 44.31], [4.68, 7.73, 42.55], [4.68, 5.03, 42.23], [6.0, 6.55, 40.53], [4.67, 8.87, 40.2], [4.69, 5.34, 38.48], [5.99, 7.71, 38.15], [4.67, 9.23, 36.35], [4.67, 6.56, 36.14], [2.04, 0.05, 46.55], [0.71, 2.32, 46.27], [2.03, 3.91, 44.61], [2.04, 1.21, 44.31], [0.71, 2.73, 42.55], [0.71, 10.03, 42.23], [2.04, 1.54, 40.52], [0.72, 3.87, 40.21], [0.73, 0.35, 38.48], [2.05, 2.7, 38.16], [0.67, 4.24, 36.43], [0.68, 1.54, 36.2], [3.36, 5.05, 46.55], [2.04, 7.32, 46.27], [3.36, 8.91, 44.61], [3.36, 6.21, 44.31], [2.04, 7.73, 42.55], [2.04, 5.03, 42.23], [3.35, 6.54, 40.52], [2.04, 8.85, 40.2], [2.03, 5.35, 38.48], [3.37, 7.7, 38.12], [2.05, 9.22, 36.42], [1.95, 6.49, 36.15], [7.33, 0.05, 46.55], [6.01, 2.32, 46.27], [7.33, 3.91, 44.61], [7.33, 1.21, 44.31], [6.01, 2.73, 42.55], [6.01, 10.03, 42.23], [7.33, 1.55, 40.53], [6.01, 3.86, 40.22], [6.0, 0.35, 38.45], [7.34, 2.69, 38.15], [6.0, 4.23, 36.52], [6.07, 1.56, 36.16], [0.71, 5.05, 46.55], [7.33, 7.32, 46.27], [0.71, 8.91, 44.61], [0.71, 6.21, 44.31], [7.33, 7.73, 42.55], [7.33, 5.03, 42.23], [0.71, 6.56, 40.52], [7.33, 8.87, 40.19], [7.33, 5.36, 38.54], [0.71, 7.69, 38.12], [7.35, 9.25, 36.4], [7.32, 6.51, 36.2]], "largest_force_eV_per_A": 0.058}, "notes_on_the_results": {"warnings": ["The joined cell has rearranged, moving an atom of S in AsS₂ by 4.1 Å, and another search could end elsewhere.", "The crystals have begun to react or mix, and the values include that. These atoms have lost at least half of their shortest bonds to their own crystal, and are bonded to the other: 2 As of AsS₂ (from S to Ru), 2 S of AsS₂ (from S to Ru) and 3 S of AsS₂ (from As to Ru)."]}, "run_times": ["structure search with the learned potential PET-MAD and D3 (168 atoms): 732 s on 16 vCPUs (AMD EPYC).", "r²SCAN+rVV10 potentials and edges of a bulk crystal in our DFT code (24 atoms): 21 s on 16 vCPUs (Intel Xeon).", "HSE06 band edges of a bulk crystal in our DFT code (24 atoms): 20 s on 16 vCPUs (AMD EPYC).", "r²SCAN+rVV10 relaxation of a slab in our DFT code, 3 runs (72 to 168 atoms): 89 to 642 s each on 16 vCPUs (AMD EPYC, Intel Xeon).", "r²SCAN+rVV10 single point of a slab in our DFT code (168 atoms): 416 s on 60 vCPUs (Intel Xeon).", "r²SCAN+rVV10 single point of a slab in our DFT code, 2 runs (72 to 96 atoms): 115 to 211 s each on 16 vCPUs (AMD EPYC, Intel Xeon)."]}